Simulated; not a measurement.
{"formula": "FrAg2F7", "space_group": "C2/c", "property": "relaxed structure and formation energy", "method": {"name": "r²SCAN", "program": "dft", "known_error": "On oxides and halides in our tests, it missed measured formation enthalpies by 0.07 eV per atom and volumes by 1% on average."}, "notes": ["A learned potential took the relaxation's first steps, and DFT finished it. No distortion of lower symmetry was looked for, except any that an order of spins or orbitals brings, so the crystal may be unstable against one.", "The values with spin–orbit coupling rest on a further run, with no atom moved. All the others leave it out.", "The hull is built from a list of measured and predicted phases of these elements, in the same method. Most of those were relaxed by a learned potential and then loosely by DFT, which in a few left the potential's cell as it was.", "A label such as F1 counts that element's sites, in the structure's order.", "The formation energy is relative to bcc Fr (a calculated form, as the solid has never been made), fcc Ag and F₂ molecules.", "Our list of phases has no other structure of this formula, so none was compared.", "Nearly all the compounds of Fr from which the hull is built are copies of like elements' compounds, so a missing competing phase is likelier than usual.", "Francium has no stable isotope, so this crystal is radioactive.", "In our tests on oxides and fluorides of Cu or Ag that is beyond divalent, the gap in r²SCAN was typically 45 to 65% narrower than HSE06's, which may itself be too wide."], "values": {"formation_energy_eV_per_atom": -1.614, "energy_above_hull_meV_per_atom": 0, "band_gap_eV": 1.51, "gap_is_direct": false, "least_direct_gap_eV": 1.54, "density_g_per_cm3": 5.19, "volume_Å3_per_atom": 18.3, "magnetic_order": "none", "formation_energy_with_spin_orbit_eV_per_atom": -1.618, "band_gap_with_spin_orbit_eV": 1.49, "least_direct_gap_with_spin_orbit_eV": 1.52, "dimensions_of_bonding": 3, "is_polar": false, "nearest_neighbours_Å": {"Ag–F": 1.9, "Fr–F": 3.06}, "neighbours": {"Fr": "12 F at 3.06 to 3.63 Å [distorted FrF₁₂ anticuboctahedron; 2 more F at 4.10 Å]", "Ag": "6 F (4 at 1.90 to 2.01 and 2 at 2.55 to 2.64 Å) [AgF₆ octahedron, uneven bonds, angles 77 to 101°]", "F1": "2 Ag at 2.01 Å (129° apart) and 2 Fr at 3.63 Å", "F2": "1 Ag at 1.90 Å and 2 Fr at 3.06 and 3.24 Å", "F3": "2 Ag at 1.91 and 2.55 Å (131° apart) and 1 Fr at 3.29 Å", "F4": "2 Ag at 1.93 and 2.64 Å (103° apart) and 2 Fr at 3.19 and 3.27 Å"}, "shortest_distances_of_other_pairs_Å": {"Ag–Ag": 3.6}, "lowest_mixture_of_other_formulas": [{"formula": "FrAgF4", "space_group": "C2/c", "share_of_atoms": 0.6, "formation_energy_eV_per_atom": -1.901, "structure_is_by_analogy": true}, {"formula": "AgF3", "space_group": "R-3c", "share_of_atoms": 0.4, "formation_energy_eV_per_atom": -1.162, "structure_is_from": "our own calculations"}], "energy_above_that_mixture_meV_per_atom": -8}, "structure": {"cell": {"a": 11.492, "b": 10.871, "c": 6.751, "beta": 119.77}, "sites": [["Fr", "4e", 0, 0.1917, 0.25], ["Ag", "8f", 0.1798, 0.3952, 0.8664], ["F", "4e", 0, 0.6843, 0.25], ["F", "8f", 0.1465, 0.0369, 0.0248], ["F", "8f", 0.1254, 0.463, 0.4678], ["F", "8f", 0.235, 0.2491, 0.774]], "relaxed_in": "r²SCAN", "before_relaxation": {"source": "a guess, made by putting other elements into another crystal's structure, with its cell estimated from like compounds, by learned potentials and a fit to DFT's volumes", "space_group": "C2/c", "cell": {"a": 11.318, "b": 10.747, "c": 7.059, "beta": 122.87}, "sites": [["Fr", "4e", 0, 0.1952, 0.25], ["Ag", "8f", 0.1897, 0.3963, 0.8674], ["F", "4e", 0, 0.6814, 0.25], ["F", "8f", 0.1276, 0.039, 0.0297], ["F", "8f", 0.1432, 0.4542, 0.4673], ["F", "8f", 0.2387, 0.2434, 0.7791]]}}, "notes_on_the_results": {"notes": ["Through its 6 F, Ag shares an edge with 1 Ag, and corners with 3 Ag (Ag–F–Ag 129 to 131°). That count leaves out Fr.", "No moments survive from a start with parallel spins.", "The band gap is indirect, from Γ to a point near k = (0.44, 0, −0.11). At their nearest, the two edges' k-points lie 0.24 Å⁻¹ apart. The least direct gap lies at a point near k = (0.28, 0.06, −0.03). Here k is in the reciprocal axes of the conventional cell."]}, "run_times": {"relaxation_and_ground_state": ["The learned potential PET-MAD, first guess at the structure, which DFT may not use (20 atoms): 11 s on 4 vCPUs (AMD EPYC).", "r²SCAN single point, 2 runs (20 atoms): 27 s (18 k-points) and 2.0 min (32 k-points, spin-polarised) on 4 vCPUs (Intel Xeon).", "r²SCAN single point (20 atoms, 120 k-points): 29 s on 16 vCPUs (Intel Xeon).", "r²SCAN relaxation (20 atoms, 32 k-points, 8 steps): 47 s on 16 vCPUs (Intel Xeon).", "r²SCAN single point with band energies, 2 runs (20 atoms, 32 k-points): 24 s (bands at 48 k-points) and 24 s (bands at 42 k-points) on 16 vCPUs (Intel Xeon).", "r²SCAN+SOC single point with band energies (20 atoms, 18 k-points, bands at 13 k-points): 84 s on 16 vCPUs (Intel Xeon).", "Together these used 66 vCPU-minutes."]}}